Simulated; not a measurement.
{"reaction": "Ru(CH3)Cp(CO) + HI → RuH(CH3)CpI(CO)", "what": "Oxidative addition in the gas: the metal inserts into the I–H bond of HI.", "abbreviations": {"Cp": "cyclopentadienyl, C5H5"}, "about": "One reaction of two uncharged molecules in the gas. The first is a precursor for atomic layer or chemical vapour deposition, a fragment of one or the product of its earlier exchanges, and the other a co-reactant, etchant, by-product or radical that it may meet. Such reactions run where doses overlap, and are only analogues of those on a surface. The reaction was listed by rule, so the same pair may react faster in another way, and its molecules may never have been made. Each is taken as a monomer, though some, such as BH3 and many of Al's, dimerise. Formulas show which atoms are joined, and no multiple bonds.", "method": {"program": "PySCF 2.15.1, in Gaussian basis sets with density fitting. Elements beyond Kr have scalar-relativistic core potentials, and lighter ones no relativity.", "search": "The learned potential OrbMol-v2 searched each molecule's shapes, conformers and spins. It sought the path from random guesses with the bonds half made, and by drawing the free molecules together, and followed each saddle down on both sides. Isomers of one complex are taken to interconvert freely.", "structures": "The lowest few forms of each molecule and the lowest path's saddles were relaxed in ωB97X-D3(BJ), in def2-TZVP with def2-SVP on C and H. So were that path's intermediates, and the reactants' complex and the deepest one where the potential binds them by over 34 kJ/mol, in one whole spin. That functional also gave the harmonic vibrations (by finite differences), the dipoles, the Mayer bond orders and the Hirshfeld charges, whose free atoms are spherical, spin-restricted Hartree–Fock ones.", "energies": "Single points on those structures in def2-TZVPD, with no counterpoise correction. ωB97M-V is the main method, and each molecule has the spin that is lowest in it. Open shells are unrestricted, and so is a singlet saddle, pair's complex or molecule with a partly filled d shell, where ωB97X-D3(BJ) finds that lower. Those states were tested for stability only in that functional, from which the others start. The d⁰ molecules of Cr, Ru and Os were tested too, unless a doubt says otherwise, but are taken as open shells only where all four functionals prefer that by 8 kJ/mol or more, since exact exchange favours it. Other singlet molecules are restricted and untested. r²SCAN has no exact exchange, and usually puts barriers too low. Spin–orbit coupling is left out, but for the levels of free O, OH and halogen atoms, which are from separate first-order PBE0 runs in our DFT code.", "thermal_terms": "Ideal gases at 1 bar, of rigid rotors with unscaled harmonic vibrations, each in one conformer. The entropy of modes under about 100 cm⁻¹ is damped by Grimme's formula. All the methods share these terms.", "rates": "Transition-state theory from the free reactants over each saddle, with Eckart's tunnelling. That is in series with their meeting, as hard spheres 5 Å across, and with the products' parting, by detailed balance with such a meeting (or for a single product, with its falling apart at kT/h). They're forward rates, in the limit of high pressure, with any complex in a steady state. An error of 10 kJ/mol changes one eightfold at 300 °C. The shared entropies' error can be tenfold too, and isn't in the spread."}, "known_errors": ["Against measurements on small molecules, ωB97M-V missed three of our five marks. Its reaction enthalpies are off by 7 kJ/mol on average (8%) in 27 cases with no transition metal, which passed, and by 20 (24%) in 14 with one, which missed. Its 16 rates of abstraction are off threefold on average, which passed. Its 12 other rates are off twentyfold, and their changes between like cases by 106%, which missed. The worst are its only two of transition metals: Ti(NMe2)4 with NH3 is ten million times too slow, for no known reason, and Fe(CO)4 with H2, which changes spin, 20,000 times too fast. Its 20 activation energies are off by 7 kJ/mol (42%), which missed. In that order CCSD(T), which lacks that Ti case, is off by 6%, 16%, elevenfold, eightfold and 21%. Four more cases have no calculated rate. Nearly all the rates are of silanes and germanes, and none is of Mo, W, Ru, Rh or Ir, nor of an exchange between centres, a silylation, an addition to an oxo or a transfer of O.", "In 47 random cases with a rate, most of them small, a separate search from other random starts gave one over ten times higher in 1 (2%), by 300,000 times, and over ten times lower in 2.", "DFT refines only the potential's lowest saddle for a stage, unless that fails. "], "molecules": {"Ru(CH3)Cp(CO)": {"spin": "singlet", "charges_e": ["Ru +0.32"], "dipole_D": 2.62, "symmetry_number": 1}, "HI": {"spin": "singlet", "reacting_bonds": ["I–H 1.61 Å, order 0.99"], "charges_e": ["I -0.06"], "dipole_D": 0.51, "symmetry_number": 1}, "RuH(CH3)CpI(CO)": {"spin": "singlet", "reacting_bonds": ["Ru–I 2.66 Å, order 0.90", "Ru–H 1.57 Å, order 0.76"], "charges_e": ["Ru +0.34"], "dipole_D": 5.88, "symmetry_number": 1}}, "the_parted_bond_in_the_product": "I–H 2.54 Å, order 0.04", "reaction_enthalpy_at_298_K_kJ_mol": {"ωB97M-V": -137.5, "PW6B95-D3(BJ)": -136.2, "PBE0-D3(BJ)": -147.3, "r²SCAN-D4": -150.6, "range": "14.4 kJ/mol, 10% of their mean size", "signs": "agree"}, "of_which_zero_point_kJ_mol": 18.4, "reaction_entropy_at_298_K_J_mol_K": -165.8, "ωB97M-V_reaction_free_energy_at_1_bar_kJ_mol": {"100 °C": -75.4, "200 °C": -58.6, "300 °C": -41.8, "400 °C": -25.0}, "paths": [{"whole_spin": "singlet", "tries": 80, "path": "The lowest found. A lower one may exist.", "stages": [{"no_barrier": "On the potential the free reactants can fall together into the product with no barrier. ωB97X-D3(BJ) single points at 25 places on that approach, from +6 to -158 kJ/mol over those molecules in their lowest spins, show none over 4 kJ/mol, though one between two of them wouldn't show, and that functional and basis tend to bind more than ωB97M-V does."}], "lowest_complexes_found": [{"what": "the reactants' complex", "enthalpy_over_the_free_reactants_at_298_K_kJ_mol": {"ωB97M-V": -71.4, "PW6B95-D3(BJ)": -71.2, "PBE0-D3(BJ)": -78.8, "r²SCAN-D4": -74.0, "range": "7.6 kJ/mol, 10% of their mean size", "signs": "agree"}, "entropy_at_298_K_J_mol_K": -149.3, "parting": ["I–H 1.62 Å, order 0.93"], "forming": ["Ru–I 2.60 Å, order 0.66", "Ru–H 3.37 Å, order 0.03"], "charge_on_the_first_reactants_atoms_e": -0.18}]}], "rates": {"no_saddle": "The methods enter only by the reaction's free energy, so their agreement says nothing of the rate's error.", "°C": [100, 200, 300, 400], "log10_rate_constant_cm3_per_molecule_and_s": {"hard spheres": [-9.6, -9.6, -9.5, -9.5]}, "ωB97M-V_log10_chance_per_collision": [0.0, 0.0, 0.0, 0.0], "ωB97M-V_limited_at_300_°C_by": "the reactants' meeting, so this is only a ceiling, and the need to line up can make the real rate far lower"}, "doubts": ["A single product has to lose its energy in collisions, so at a reactor's low pressure the rate can be far lower, or the product may fall apart in another way."], "run_times": ["search over shapes, conformers and spins, with the learned potential OrbMol-v2, 3 runs (2 to 19 atoms): 7 to 172 s each on 4 vCPUs (AMD EPYC, Intel Xeon).", "ωB97X-D3(BJ) relaxations and vibrations, and single points in four functionals, in PySCF, 2 runs (17 to 19 atoms): 2,009 to 2,994 s each on 8 vCPUs (AMD EPYC).", "ωB97X-D3(BJ) relaxations and vibrations, and single points in four functionals, in PySCF (2 atoms): 11 s on 4 vCPUs (AMD EPYC).", "search for a reaction's path, with the learned potential OrbMol-v2 (19 atoms): 531 s on 16 vCPUs (AMD EPYC).", "ωB97X-D3(BJ) single points along a path, in PySCF (19 atoms): 945 s on 8 vCPUs (AMD EPYC).", "ωB97X-D3(BJ) relaxation of a complex, its vibrations, and single points in four functionals, in PySCF (19 atoms): 2,843 s on 8 vCPUs (AMD EPYC)."]}